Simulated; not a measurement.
{"formula": "LaNi4P12", "space_group": "Im-3", "property": "Bader charges", "method": {"name": "r²SCAN, with Bader's analysis of the density", "program": "our DFT code", "known_error": "In our tests on over 100 crystals, our DFT code's and VASP's mean charges of an element differed by 0.01 e in the median, and by about 0.3 e at most, in perchlorates, where our DFT code's match a calculation with all the electrons."}, "notes": ["A Bader charge is not an oxidation state: in a salt it's usually smaller, and in an alloy it also counts how the atoms share the space.", "Our own script averages the atoms' charges, and gives any maximum of the density on a bond between two like atoms of a non-metal or metalloid to those atoms.", "Electrons between the atoms, as in an electride, count as an atom's unless the density has a maximum there."], "structure": {"cell": {"a": 7.915}, "sites": [["La", "2a", 0, 0, 0], ["Ni", "8c", 0.25, 0.25, 0.25], ["P", "24g", 0, 0.1434, 0.3595]], "relaxed_in": "r²SCAN", "starting_structure": "a guess, made by putting other elements into another crystal's structure, and relaxing or resizing it with learned potentials"}, "values": {"mean_charges_e": {"La": 1.63, "Ni": 0.18, "P": -0.19}, "mean_basin_volumes_Å3": {"La": 18.9, "Ni": 10.7, "P": 15.5}}, "ground_state": {"method": "r²SCAN", "program": "our DFT code", "energy_above_hull_meV_per_atom": 115, "magnetic_order": "none"}, "run_times": {"this_property": ["Our DFT code, r²SCAN single point with Bader charges (17 atoms, 8×8×8 k-mesh): 70 s on 4 vCPUs (Intel Xeon)."]}}